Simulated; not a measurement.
{"title": "Ordered monolayers of R–PO(OH)₂ (R = pentafluorophenyl) on bare Rh(111)", "method": "Plane-wave PAW DFT in VASP 6.6.1, at 0 K with no vibrations. rev-vdW-DF2 relaxed the structures, and r²SCAN+rVV10, optB88-vdW and BEEF-vdW are single points on those. The three vdW-DFs use VASP's recommended PAW datasets at 500 eV, and r²SCAN+rVV10 harder ones at 600 eV. The single points have real-space projectors, a dipole correction and on a metal a finer mesh of k-points than the relaxations. Smearing is Gaussian, of 0.15 eV on a metal and otherwise 0.03, and energies are extrapolated to none. At each density, rigid molecules with extended chains were packed from random starts, the learned potential PET-MAD-S with D3 relaxed and varied the best of those, and DFT relaxed the lowest few. The free molecule is the lowest of up to four conformers, with its chain extended. A second search on the potential began from the lowest arrangements of the heads and their protons that it had found with ethyl tails. Further searches started with a ring lying flat on the face, and at each density also with an upright molecule beside it. That one had to stay bound to the face.", "known_errors": "This kind of calculation missed our marks against measured monolayers, each of which was compared at its measured density, or else at the one with the lowest energy per molecule. For 33 layers the change of work function was off by 0.5 to 0.6 eV (69 to 87%, by the functional), mostly too negative, which is about as poor as guessing one value. Only 8 of those were measured from a clean face, and there rev-vdW-DF2 was off by 0.4 eV (56%). The tilts of 22 were off by 23° (109%), mostly too large. The thicknesses of 13 were off by 18%, and the densities of 18 by 19%, both mostly too small. The energies are unchecked. A second, harder search of 55 random layers found a packing over 0.1 eV lower for 3 of them, by up to 0.3 eV (16%). It moved their changes of work function, which depend strongly on the packing, by about 0.14 eV (12%) on average, and by up to 1.6 eV. Finer k-points moved 16 layers' energies by at most 0.02 eV (0.3% on average). The layer is a perfect crystal with at most three molecules in its cell, on a flat face. So small a cell can space the heads unevenly, which overstates a layer's crowding. A real layer has disordered chains, domains and pinholes, and may rebuild the face, as thiolates do on Cu, Ag and Au by binding adatoms. The search started from the stated form of the head, with acidic protons free to move, so another form may be lower. No barrier to forming the layer, or to its falling apart, was calculated. The energies leave out the entropy that a gas loses on binding, and any solvent, so they don't by themselves say which density forms. ", "face": {"name": "bare Rh(111)", "made": "The slab was cut from the bulk crystal, with 4 atomic layers. The lowest 2 are held at the bulk's places. It keeps the lattice constants of r²SCAN+rVV10, and was relaxed again in each layer's own cell.", "caveat": "In r²SCAN+rVV10 this slab is slightly lower with weak magnetic moments, which are probably an artefact of the functional."}, "molecule": {"formula": "C₆H₂F₅O₃P", "smiles": "OP(=O)(O)c1c(F)c(F)c(F)c(F)c1F", "R": "pentafluorophenyl"}, "equation": "R–PO(OH)₂ → RPO₃H* + ½ H₂", "notation": "* marks what is on the face, and a negative energy is downhill from the clean face and the gas. A tilt is from the face's normal, and the thickness runs from the clean face's highest atom to each molecule's highest, both other than H, and is averaged over the cell's molecules. The change of work function is that of the vacuum level over the face, against that under the slab.", "layers": [{"molecules_per_nm²": 4.02, "area_per_molecule_Å²": 24.9, "molecules_in_the_cell": 2, "k_points": "4×9", "energy_of_the_equation_per_molecule_eV": {"rev-vdW-DF2": -1.95, "r²SCAN+rVV10": -2.34, "optB88-vdW": -2.27, "BEEF-vdW": -1.42}, "energy_per_area_in_rev-vdW-DF2_eV_per_nm²": -7.9, "change_of_work_function_eV": {"rev-vdW-DF2": -0.41, "r²SCAN+rVV10": -0.37, "optB88-vdW": -0.34, "BEEF-vdW": -0.15}, "work_function_of_the_clean_slab_eV": {"rev-vdW-DF2": 5.45, "r²SCAN+rVV10": 5.25, "optB88-vdW": 5.46, "BEEF-vdW": 5.36}, "tilt_of_each_tail_degrees": [10, 11], "thickness_Å": 8.6, "each_molecule's_bonds_to_the_face_Å": ["O–Rh 2.14, O–Rh 2.18, O–Rh 2.48", "O–Rh 2.14, O–Rh 2.19, O–Rh 2.50"], "packings_relaxed_with_the_potential": 239, "DFT's_other_packings_above_it_eV_per_molecule": [0.05, 0.06, 0.08]}, {"molecules_per_nm²": 3.22, "area_per_molecule_Å²": 31.1, "molecules_in_the_cell": 2, "k_points": "3×9", "energy_of_the_equation_per_molecule_eV": {"rev-vdW-DF2": -1.82, "r²SCAN+rVV10": -2.23, "optB88-vdW": -2.09, "BEEF-vdW": -1.25}, "energy_per_area_in_rev-vdW-DF2_eV_per_nm²": -5.9, "change_of_work_function_eV": {"rev-vdW-DF2": -0.46, "r²SCAN+rVV10": -0.43, "optB88-vdW": -0.4, "BEEF-vdW": -0.22}, "work_function_of_the_clean_slab_eV": {"rev-vdW-DF2": 5.45, "r²SCAN+rVV10": 5.24, "optB88-vdW": 5.45, "BEEF-vdW": 5.35}, "tilt_of_each_tail_degrees": [4, 4], "thickness_Å": 8.7, "each_molecule's_bonds_to_the_face_Å": ["O–Rh 2.13, O–Rh 2.22, O–Rh 2.45", "O–Rh 2.13, O–Rh 2.22, O–Rh 2.44"], "packings_relaxed_with_the_potential": 237, "DFT's_other_packings_above_it_eV_per_molecule": [0.02, 0.11]}, {"molecules_per_nm²": 2.68, "area_per_molecule_Å²": 37.3, "molecules_in_the_cell": 2, "k_points": "5×5", "energy_of_the_equation_per_molecule_eV": {"rev-vdW-DF2": -2.08, "r²SCAN+rVV10": -2.58, "optB88-vdW": -2.16, "BEEF-vdW": -0.9}, "energy_per_area_in_rev-vdW-DF2_eV_per_nm²": -5.6, "change_of_work_function_eV": {"rev-vdW-DF2": 0.53, "r²SCAN+rVV10": 0.64, "optB88-vdW": 0.6, "BEEF-vdW": 0.78}, "work_function_of_the_clean_slab_eV": {"rev-vdW-DF2": 5.45, "r²SCAN+rVV10": 5.24, "optB88-vdW": 5.45, "BEEF-vdW": 5.35}, "tilt_of_each_tail_degrees": [90, 6], "thickness_Å": 6.5, "each_molecule's_bonds_to_the_face_Å": ["C–Rh 2.10, O–Rh 2.10, C–Rh 2.11, C–Rh 2.11, C–Rh 2.12, C–Rh 2.13, O–Rh 2.13, C–Rh 2.13", "O–Rh 2.07, O–Rh 2.21, O–Rh 2.38"], "packings_relaxed_with_the_potential": 203, "doubts": ["Some of these results are doubtful; see the notes after them."], "notes_on_the_results": {"doubts": ["A ring has leant over, and binds the metal through its own carbons, so its values are unlike an upright layer's, which in BEEF-vdW is often the lower."]}}], "between_the_densities": {"molecules_per_nm²_with_the_lowest_energy_per_molecule": {"rev-vdW-DF2": 2.68, "r²SCAN+rVV10": 2.68, "optB88-vdW": 4.02, "BEEF-vdW": 4.02}, "one_density_is_within_0.05_eV_of_the_lowest_in_every_method": false, "energy_of_each_added_molecule_eV": {"from 2.68 to 3.22 per nm²": {"rev-vdW-DF2": -0.5, "r²SCAN+rVV10": -0.5, "optB88-vdW": -1.8, "BEEF-vdW": -3.0}, "from 3.22 to 4.02 per nm²": {"rev-vdW-DF2": -2.5, "r²SCAN+rVV10": -2.8, "optB88-vdW": -3.0, "BEEF-vdW": -2.1}}, "note": "An added molecule's energy is a small difference between two layers, which magnifies their errors several times."}, "structure_of_one_layer": {"molecules_per_nm²": 4.02, "cell_Å": [[-5.357, -9.279, 0.0], [4.018, -2.32, 0.0], [0.0, 0.0, 36.0]], "atoms_Å": ["Rh 1.34 -5.41 1.00 held", "Rh -1.34 -3.87 3.19 held", "Rh 0.01 -4.64 5.36", "Rh 1.36 -5.41 7.54", "Rh 2.68 -3.09 1.00 held", "Rh 0.00 -1.55 3.19 held", "Rh 1.34 -2.32 5.34", "Rh 2.69 -3.09 7.48", "Rh 0.00 -3.09 1.00 held", "Rh 1.34 -3.87 3.19 held", "Rh -1.33 -2.34 5.37", "Rh 0.02 -3.05 7.55", "Rh -1.34 -10.05 1.00 held", "Rh -4.02 -8.51 3.19 held", "Rh -2.66 -9.28 5.37", "Rh -1.36 -10.09 7.55", "Rh 1.34 -0.77 1.00 held", "Rh 2.68 -1.55 3.19 held", "Rh 0.01 -0.00 5.34", "Rh 1.34 -0.78 7.48", "Rh 0.00 -7.73 1.00 held", "Rh -2.68 -6.19 3.19 held", "Rh -1.34 -6.96 5.37", "Rh 0.01 -7.73 7.53", "Rh -2.68 -7.73 1.00 held", "Rh -1.34 -8.51 3.19 held", "Rh -4.01 -6.96 5.36", "Rh -2.67 -7.75 7.54", "Rh -1.34 -5.41 1.00 held", "Rh 0.00 -6.19 3.19 held", "Rh -2.68 -4.64 5.37", "Rh -1.33 -5.42 7.53", "O 2.64 1.63 9.72", "P 1.26 2.03 10.24", "O 0.07 1.27 9.68", "O 1.12 3.61 9.99", "C 1.28 1.80 12.04", "C 1.62 0.54 12.55", "F 1.86 -0.49 11.71", "C 1.75 0.31 13.91", "F 2.10 -0.91 14.37", "C 1.52 1.34 14.82", "F 1.63 1.12 16.14", "C 1.15 2.60 14.34", "F 0.90 3.61 15.21", "C 1.03 2.81 12.97", "F 0.65 4.05 12.59", "H 0.14 3.91 10.03", "O 0.28 -3.01 9.67", "P 0.21 -4.42 10.25", "O 1.25 -5.41 9.73", "O -1.22 -5.09 10.00", "C 0.44 -4.30 12.04", "C -0.56 -4.58 12.98", "F -1.83 -4.87 12.61", "C -0.31 -4.56 14.35", "F -1.30 -4.82 15.23", "C 0.97 -4.24 14.82", "F 1.22 -4.21 16.13", "C 1.97 -3.93 13.90", "F 3.21 -3.62 14.35", "C 1.70 -3.96 12.54", "F 2.71 -3.66 11.69", "H -1.97 -4.38 10.04"]}, "run_times": ["rev-vdW-DF2 relaxation of a molecule in VASP, with the learned potential PET-MAD-S choosing the steps, 3 runs (17 atoms): 539 to 805 s each on 32 vCPUs (AMD EPYC).", "single points of a molecule in VASP, in rev-vdW-DF2, optB88-vdW, BEEF-vdW (17 atoms): 425 s on 32 vCPUs (AMD EPYC).", "single points of a molecule in VASP, in r²SCAN+rVV10 (17 atoms): 292 s on 32 vCPUs (AMD EPYC).", "rev-vdW-DF2 relaxation of a molecule in VASP, with the learned potential PET-MAD-S choosing the steps (2 atoms): 160 s on 8 vCPUs (AMD EPYC).", "single points of a molecule in VASP, in rev-vdW-DF2, optB88-vdW, BEEF-vdW (2 atoms): 206 s on 8 vCPUs (AMD EPYC).", "single points of a molecule in VASP, in r²SCAN+rVV10 (2 atoms): 183 s on 8 vCPUs (AMD EPYC).", "search over packings with the learned potential PET-MAD-S and D3, 15 runs (56 to 80 atoms): 211 to 991 s each on 32 vCPUs (AMD EPYC, Intel Xeon).", "rev-vdW-DF2 relaxation in VASP, with the learned potential PET-MAD-S choosing the steps, 9 runs (64 to 80 atoms): 2,165 to 5,758 s each on 32 vCPUs (AMD EPYC, Intel Xeon).", "rev-vdW-DF2 relaxation in VASP, with the learned potential PET-MAD-S choosing the steps, 14 runs (24 to 48 atoms): 1,267 to 5,251 s each on 16 vCPUs (AMD EPYC, Intel Xeon).", "single points in VASP, in rev-vdW-DF2, optB88-vdW, BEEF-vdW, 6 runs (64 to 80 atoms): 4,994 to 7,465 s each on 32 vCPUs (AMD EPYC, Intel Xeon).", "single points in VASP, in rev-vdW-DF2, optB88-vdW, BEEF-vdW, 6 runs (32 to 48 atoms): 4,204 to 8,764 s each on 16 vCPUs (AMD EPYC, Intel Xeon).", "single points in VASP, in r²SCAN+rVV10, 6 runs (32 to 80 atoms): 5,841 to 17,791 s each on 32 vCPUs (AMD EPYC, Intel Xeon).", "single points in VASP, in rev-vdW-DF2, with spin, 3 runs (64 to 80 atoms): 1,902 to 5,238 s each on 32 vCPUs (AMD EPYC).", "search over packings with the learned potential PET-MAD-S and D3, 7 runs (36 to 40 atoms): 229 to 269 s each on 16 vCPUs (AMD EPYC, Intel Xeon)."]}